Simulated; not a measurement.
{"series": "Pairs of Y on a site of Zr with a defect between the sites in monoclinic ZrO2, at the charge -2", "what_changes": "the partner", "about": "These values are gathered from the members' own records, and the series may have further members that aren't given here. A pair of members is compared in the methods that have both. The methods disagree on it if two put it in opposite orders, each by more than any stated margin, and it's otherwise too close to tell if one is within that margin. Signs are counted likewise. A percentage is null where the mean size is within the margin. Agreement between methods doesn't show that they're right.", "quantities": [{"quantity": "the relaxation volume with the Fermi level tied to the valence band's edge, in Å³", "methods_and_checks": ["Plane-wave PAW DFT, from supercells' stresses, with each method on its own lattice. Against measurements, and as a share of their mean size, HSE06 missed the volumes of 12 dopants in Si, Ge, GaAs and diamond by 20% on average, the pressure shifts of 16 levels in Si, Ge, GaAs and InP by 19%, and the traceless dipoles of 6 defects in Si and diamond by 26%, with every clear sign right. Most of those levels' shifts are largely the band's own. No other host was checked, and so no oxide or nitride."], "members": [{"member": "an interstitial F", "HSE06": 7.9, "DD-r²SCAN": 10.8, "r²SCAN": 10.9}, {"member": "an interstitial H", "note": "In the search this pair lay above its separated parts at every Fermi level, so it isn't bound, and would last only while they can't move.", "HSE06": 11.3, "DD-r²SCAN": 15.7, "r²SCAN": 15.5}], "agreement": {"margin": 0.7, "all methods": {"on_each_member's_sign": {"agree": 2, "disagree": 0}, "on_each_pair's_order": {"agree": 1, "disagree": 0}}, "DD-r²SCAN against HSE06": {"on_each_member's_sign": {"agree": 2, "disagree": 0}, "on_each_pair's_order": {"agree": 1, "disagree": 0}, "mean_difference": 3.65, "mean_absolute_difference_as_percent_of_the_mean_size": 38.0, "mean_absolute_difference_in_changes_between_members_as_percent_of_their_mean_size": 44.1}, "r²SCAN against HSE06": {"on_each_member's_sign": {"agree": 2, "disagree": 0}, "on_each_pair's_order": {"agree": 1, "disagree": 0}, "mean_difference": 3.6, "mean_absolute_difference_as_percent_of_the_mean_size": 37.5, "mean_absolute_difference_in_changes_between_members_as_percent_of_their_mean_size": 35.3}}}]}